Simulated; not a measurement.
{"formula": "CaTiSe3", "space_group": "P6_3/mmc", "property": "plasma frequency and Fermi velocity", "method": {"name": "r²SCAN+rVV10", "program": "The DFT code and BoltzTraP2 26.3.1", "known_error": "In our tests on 28 metals, its plasma frequencies missed the measured ones by 13% in the median and were mostly too high, most of all in the magnets Fe and FeSn, at 1.7 and 2.6 times the measured."}, "notes": ["BoltzTraP2 interpolated the bands from 1200 irreducible k-points. The sums over the Fermi surface are at 300 K, without spin–orbit coupling. The plasma frequency is Drude's, unscreened. All electrons are taken to have one mean free path λ, which isn't calculated. Correlations that make electrons heavier are left out."], "values": {"plasma_frequency_eV": 1.79, "rms_fermi_velocity_1e5_m_per_s": 3.05, "resistivity_times_mean_free_path_1e-16_ohm_m2": 52.2, "lowest_plasma_frequency_eV": 1.57, "highest_plasma_frequency_eV": 2.15, "resistivity_times_mean_free_path_along_best_axis_1e-16_ohm_m2": 36.7, "resistivity_times_mean_free_path_along_worst_axis_1e-16_ohm_m2": 66.2}, "structure": {"cell": {"a": 6.81, "c": 5.896}, "sites": [["Ca", "2c", "1/3", "2/3", 0.25], ["Ti", "2a", 0, 0, 0], ["Se", "6h", 0.8253, 0.6506, 0.25]], "relaxed_in": "r²SCAN+rVV10", "starting_structure": "a guess, made by putting other elements into another crystal's structure, and relaxing or resizing it with learned potentials"}, "ground_state": {"method": "r²SCAN+rVV10", "program": "dft", "energy_above_hull_meV_per_atom": 290, "magnetic_order": "none"}, "notes_on_the_results": {"notes": ["The plasma frequency is 1.57 eV in the ab plane and 2.15 along c, with a root mean square of 1.79. On their own k-mesh, these sums have 0.31 states per eV and atom at the Fermi level.", "The resistivity times λ is 66.2 × 10⁻¹⁶ Ω m² in the ab plane and 36.7 along c, with a harmonic mean of 52.2."]}, "run_times": {"this_property": ["r²SCAN+rVV10 single point with band energies, 9 runs (10 atoms, 252 k-points): from 6 s (bands at 40 k-points) to 28 s (bands at 1,200 k-points) on 16 vCPUs (AMD EPYC), summing to 2.0 min.", "BoltzTraP2, band interpolation and Boltzmann transport, 5 runs (10 atoms, 7 bands): from 3 s (216 irreducible k-points) to 13 s (1,200 irreducible k-points) on 4 vCPUs, summing to 29 s.", "Together these used 34 vCPU-minutes."]}}